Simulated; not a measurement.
{"property": "cleavage with guests", "host": "Cu", "host_structure": "fcc", "plane": "(1 1 1)", "guest": "Ir on Cu sites", "coverage": "4.52 per nm², which is 1 in 4 of the plane's own cells", "series": ["The cleavage of fcc Cu on (1 1 1), with guests on Cu sites, 1 in 4 cells", "The cleavage of fcc Cu on (1 1 1), with Ir on Cu sites"], "definition": "The guests lie in an ordered sheet at the cut. The work of separation is the energy to part the crystal at a cut, per unit area, and so is the sum of the two new faces' energies. The rigid one moves the two sides apart with no atom relaxed, and the traction is its slope with the opening. The relaxed work's change for each guest is the guest's energy on the new face less that in the crystal, which is the segregation energy in Rice and Wang's theory of embrittlement. A negative one weakens the crystal. The number of guests is fixed, as in a fast fracture, and every cell is neutral. The relaxed work takes them from their lowest form in the crystal to their lowest on a face, and the rigid one parts the crystal as it has relaxed around them. The rigid values are those of one cut. The cut one layer further along, or one that leaves the guests on the other half, can be weaker. Other defects of the same atoms in the crystal, such as an interstitial guest beside a vacancy, weren't searched, and may be lower. The z axis is the plane's normal, so a slab's upper face is (1 1 1).", "method": "r²SCAN in VASP 6.6.1 (a patched build), on 28 sites that are 14.4 Å thick, in a cell of 5.05 × 5.05 Å at 60°, with about 12.5 Å of vacuum once they're apart. The learned potential PET-MAD ranked the plane's cuts, of which r²SCAN's lowest was taken, and searched the clean faces for a reconstruction in this cell. It then relaxed the guest from the faces' outermost Cu sites, and from each sort of Cu site in the crystal, in 22 relaxations. r²SCAN relaxed the lowest forms, and every value and structure here is DFT's. In the crystal the plane's lattice and the cell's lean were held, and its height relaxed on the coarser mesh, so the traction at no opening isn't quite zero. Moments were tried with the guest in the crystal and on a face. Proposed forms in which a layer peels off, or a whole dense plane of a clean face slides onto other sites, were left out, since in a metastable crystal they begin another phase. The slab's middle, with 4 of its atoms, was held as in the crystal. The rest was relaxed on 36 k-points, and the energy is on 108 k-points, with Methfessel–Paxton smearing of 0.3 eV and, where its faces differ, a dipole correction. A relaxation had that only if the slab has a gap and its two vacuum levels differ by over 1 eV. The closed cell has the same points in the plane, and its cut was opened by lengthening its third vector, with fewer points along that as it opens, which can move the curve's tail by up to 3% of the work. All values are from plane waves to 600 eV and the PAW datasets Cu_GW and Ir_sv_GW. Stresses were corrected for the basis's Pulay stress. The clean cells were run without spin. PBEsol, RPBE and r²SCAN+rVV10 repeated the key energies, and the traction at r²SCAN's peak, as single points on its structures, strained to their own lattices, but for r²SCAN+rVV10, which is on r²SCAN's. The other functionals had the starting moments of r²SCAN's magnetic states, and tried no others. Bader's charges are from critic2. Neighbours are listed out to 3.08 Å, or to 1.22 times the nearest one's distance if that is more, and gaps are those on the k-mesh. There is no spin–orbit coupling, zero-point motion or temperature.", "known_errors": "On the cases calculated so far, the main method missed its check against published measurements, most of them taken from abstracts or at second hand: against solutes' measured enthalpies of segregation to elements' surfaces, the sign was right in 63 of 69. The size was off by 85% (0.33 eV) at the median of 30, and typically 1.7 times the measured one, and the order was right in 87% of the pairs whose measurements differ by over 30%. In a few tests, a finer k-mesh, a thicker slab or single points in a second code, our DFT code, moved a guest's change in the relaxed work by about 0.01 eV, or under 1% of its cell's work. A harder search of 9 random cases moved none by over 0.01 eV. Those forms are included, but a face, or a guest on a site, may have a lower one too. The changes in the rigid work and the traction depend far more on the guest's form, and on how it lies to the cut: with N in AlN, two equally low forms give the first as 0.0 and −1.0 eV. ", "change_in_the_relaxed_work_eV_per_guest": {"r2SCAN": 0.28, "PBEsol": 0.32, "RPBE": 0.34, "r2SCAN+rVV10": 0.33}, "agreement_on_that_change": "The methods agree on the sign. They span 0.06 eV, or 19% of their mean size.", "change_in_the_relaxed_work_percent": {"r2SCAN": 6.4, "PBEsol": 7.0, "RPBE": 10.3, "r2SCAN+rVV10": 6.4}, "change_in_the_rigid_work_eV_per_guest": {"r2SCAN": 0.3, "PBEsol": 0.34, "RPBE": 0.38, "r2SCAN+rVV10": 0.35}, "change_in_the_peak_traction_percent": {"r2SCAN": 11.9, "PBEsol": 12.3, "RPBE": 17.5, "r2SCAN+rVV10": 11.6}, "agreement_on_the_traction's_change": "The methods agree on the sign. They span 5.9 percentage points, or 44% of their mean size.", "relaxed_work_of_separation_J_per_m2": {"with_guests": {"r2SCAN": 3.34, "PBEsol": 3.52, "RPBE": 2.45, "r2SCAN+rVV10": 3.96}, "clean": {"r2SCAN": 3.14, "PBEsol": 3.29, "RPBE": 2.22, "r2SCAN+rVV10": 3.72}}, "peak_traction_GPa": {"with_guests": {"r2SCAN": 24.9, "PBEsol": 26.6, "RPBE": 20.4, "r2SCAN+rVV10": 26.8}, "clean": {"r2SCAN": 22.2, "PBEsol": 23.7, "RPBE": 17.3, "r2SCAN+rVV10": 24.0}}, "cut": {"bonds_broken_in_the_cell": "12 Cu–Cu of 2.53 Å", "outermost_atoms": "4 Cu on both faces", "gap_between_its_atomic_planes_ang": 2.06}, "perfect_crystal_r2SCAN": {"space_group": "Fm-3m (225)", "conventional_cell_to_which_the_indices_refer": {"a_ang": 3.573}, "atoms": [{"element": "Cu", "neighbours_ang": "12 Cu at 2.527", "bader_charge_e": 0.0}]}, "guest_in_the_crystal_r2SCAN": {"distance_from_the_cut's_middle_ang": 1.06, "neighbours_ang": "6 Cu at 2.527, 6 Cu at 2.570", "bader_charge_e": -0.68, "expansion_along_the_normal_ang": 0.08, "starts_on_the_coarser_mesh": [{"start": "one of the search's", "ended": "as the one given"}], "structure": {"cell_ang": [[5.053, 0.0, 0.0], [2.527, 4.376, 0.0], [-2.527, -1.459, 14.517]], "atoms_ang": ["Cu 1.263 0.729 1.056", "Cu 2.525 1.458 3.128", "Cu 3.790 2.188 5.188", "Cu 5.053 2.917 7.251", "Cu 6.317 3.647 9.312", "Cu 7.573 4.372 11.370", "Cu 2.519 2.922 1.073", "Cu 3.790 3.649 3.128", "Cu 5.053 4.377 5.193", "Cu 6.317 5.106 7.251", "Cu 7.578 5.836 9.315", "Cu 8.844 6.573 11.370", "Cu 10.107 7.294 13.480", "Cu 3.790 0.721 1.073", "Cu 5.056 1.458 3.128", "Cu 6.317 2.188 5.193", "Cu 7.581 2.917 7.251", "Cu 8.844 3.645 9.315", "Cu 10.114 4.372 11.370", "Cu 11.370 5.106 13.480", "Cu 5.061 2.922 1.073", "Cu 6.317 3.647 3.132", "Cu 7.581 4.377 5.193", "Cu 8.844 5.106 7.255", "Cu 10.109 5.836 9.315", "Cu 11.370 6.565 11.387", "Cu 12.634 7.294 13.480", "Ir 8.844 5.106 13.480"]}}, "guest_on_a_face_r2SCAN": {"face": "upper", "height_over_the_host's_outermost_atom_ang": -0.1, "neighbours_ang": "3 Cu at 2.516, 6 Cu at 2.529", "bader_charge_e": -0.65, "work_function_eV": {"upper_face": 5.09, "lower_face": 4.86}, "starts_on_the_coarser_mesh": [{"start": "one of the search's", "ended": "as the one given"}], "structure": {"cell_ang": [[5.053, 0.0, 0.0], [2.527, 4.376, 0.0], [0.0, 0.0, 24.9]], "atoms_ang": ["Cu 1.263 0.728 6.294", "Cu 2.526 1.457 8.337", "Cu 3.790 2.186 10.386", "Cu 5.053 2.916 12.439", "Cu 6.316 3.645 14.501", "Cu 7.569 4.368 16.546", "Cu 2.527 2.915 6.292", "Cu 3.790 3.645 8.337", "Cu 5.053 4.375 10.387", "Cu 6.316 5.104 12.439", "Cu 7.575 5.836 14.499", "Cu 8.843 6.575 16.546", "Cu 10.098 7.297 18.683", "Cu 3.790 0.729 6.292", "Cu 5.053 1.457 8.337", "Cu 6.316 2.187 10.387", "Cu 7.580 2.916 12.439", "Cu 8.843 3.640 14.499", "Cu 10.117 4.368 16.546", "Cu 11.370 5.094 18.683", "Cu 5.052 2.915 6.292", "Cu 6.316 3.645 8.337", "Cu 7.580 4.375 10.387", "Cu 8.843 5.104 12.439", "Cu 10.111 5.836 14.499", "Cu 11.370 6.563 16.587", "Cu 12.642 7.297 18.683", "Ir 8.843 5.104 18.586"]}}, "clean_slab_r2SCAN": {"work_function_eV": 4.85, "largest_move_from_the_crystal's_sites_ang": 0.03}, "rigid_opening_with_guests_r2SCAN": {"columns": ["opening_ang", "energy_J_per_m2", "traction_GPa"], "rows": ["0 | 0.0 | 0.37", "0.25 | 0.326 | 21.3", "0.45 | 0.8 | 24.9", "0.65 | 1.287 | 23.5", "0.9 | 1.82 | 19.2", "1.4 | 2.555 | 11.0", "2.2 | 3.101 | 3.86", "apart | 3.367 | –"]}, "rigid_opening_clean_r2SCAN": {"columns": ["opening_ang", "energy_J_per_m2", "traction_GPa"], "rows": ["0 | 0.0 | -0.19", "0.25 | 0.274 | 18.7", "0.45 | 0.694 | 22.2", "0.65 | 1.133 | 21.2", "0.9 | 1.622 | 17.8", "1.4 | 2.318 | 10.5", "2.2 | 2.866 | 4.09", "apart | 3.148 | –"]}, "run_times": ["r²SCAN relaxation of the crystal, in VASP (1 atoms): 227 s on 16 vCPUs (AMD EPYC).", "a search of cuts and their faces on the learned potential PET-MAD (7 atoms): 66 s on 16 vCPUs (Intel Xeon).", "r²SCAN relaxation of a slab, in VASP (7 atoms): 104 s on 16 vCPUs (AMD EPYC).", "r²SCAN relaxation of a slab, from a shake, in VASP (7 atoms): 236 s on 16 vCPUs (AMD EPYC).", "a search of faces in a wider cell on the learned potential PET-MAD (28 atoms): 185 s on 16 vCPUs (AMD EPYC).", "r²SCAN relaxation of a slab, in VASP, 2 runs (28 atoms): 208 to 593 s each on 32 vCPUs (AMD EPYC).", "r²SCAN relaxation of a slab, from a shake, in VASP (28 atoms): 1,334 s on 32 vCPUs (AMD EPYC).", "a search of a guest's sites on the learned potential PET-MAD (28 atoms): 94 s on 16 vCPUs (AMD EPYC).", "r²SCAN single point of the closed cell, in VASP, 3 runs (28 atoms): 262 to 1,011 s each on 32 vCPUs (AMD EPYC, Intel Xeon).", "r²SCAN single point of a slab, in VASP, 4 runs (28 atoms): 342 to 1,750 s each on 32 vCPUs (AMD EPYC).", "r²SCAN single point of a partly opened cut, in VASP, 12 runs (28 atoms): 322 to 712 s each on 32 vCPUs (AMD EPYC, Intel Xeon).", "PBEsol relaxation of the crystal, in VASP (1 atoms): 38 s on 16 vCPUs (AMD EPYC).", "PBEsol single point of the closed cell, in VASP, 2 runs (28 atoms): 480 to 790 s each on 32 vCPUs (AMD EPYC).", "PBEsol single point of a slab, in VASP, 4 runs (28 atoms): 281 to 757 s each on 32 vCPUs (AMD EPYC, Intel Xeon).", "PBEsol single point of a partly opened cut, in VASP, 2 runs (28 atoms): 206 to 425 s each on 32 vCPUs (AMD EPYC).", "RPBE relaxation of the crystal, in VASP (1 atoms): 43 s on 16 vCPUs (AMD EPYC).", "RPBE single point of the closed cell, in VASP, 2 runs (28 atoms): 441 to 635 s each on 32 vCPUs (AMD EPYC).", "RPBE single point of a slab, in VASP, 4 runs (28 atoms): 289 to 1,027 s each on 32 vCPUs (AMD EPYC).", "RPBE single point of a partly opened cut, in VASP, 2 runs (28 atoms): 268 to 314 s each on 32 vCPUs (Intel Xeon).", "r²SCAN+rVV10 single point of the closed cell, in VASP, 2 runs (28 atoms): 660 to 982 s each on 32 vCPUs (AMD EPYC).", "r²SCAN+rVV10 single point of a slab, in VASP, 4 runs (28 atoms): 476 to 1,004 s each on 32 vCPUs (AMD EPYC, Intel Xeon).", "r²SCAN+rVV10 single point of a partly opened cut, in VASP, 2 runs (28 atoms): 475 to 572 s each on 32 vCPUs (AMD EPYC).", "r²SCAN trial of moments, in VASP, 2 runs (28 atoms): 488 to 1,018 s each on 32 vCPUs (AMD EPYC, Intel Xeon).", "r²SCAN relaxation of the crystal with its guest, in VASP (28 atoms): 715 s on 32 vCPUs (AMD EPYC)."]}